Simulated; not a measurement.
{"formula": "Ca4Pt7Ge6", "space_group": "Im-3m", "property": "orbital make-up of the electronic states", "method": {"name": "r²SCAN, with Löwdin's projections of the states", "program": "our DFT code", "known_error": "In our tests on 61 crystals, our DFT code and VASP agreed within 0.05 eV on a centre and 1 point on a share nine times in ten, but another choice of orbitals often changes a share by 10 to 60% of itself, and typically moves a centre by 0.1 eV, or by 0.3 for an early metal's d and 0.7 for a metal's p."}, "notes": ["Our DFT code projects the states on free atoms' orbitals, made orthogonal by Löwdin's method, and our own script averages over energy, so counts and shares are approximate.", "A shell's centre is the mean energy of the middle 80% of its filled states, over all its element's atoms, and its marks are the means around their 10% and 90% points. Its count includes its share of the bonds, so a formally empty shell has one too.", "Energies are from the Fermi level, and states are counted down to −12 eV, or −17 for Ge 4s and Ge 4p. A shell may have gaps between its marks, so its centre is a mean and needn't be a level. Weight in a distant band can pull a mark far out, and the centre too.", "Densities of states are of both spins, and are converged to about 5%, except beside narrow peaks and in dips. Those at the Fermi level are averaged over about 0.1 eV, so beside a steep edge they take in its tail.", "The rest of the states lies in shells that aren't named, such as most elements' outer s, or in no orbital, as between the atoms. Most metals' empty p shells aren't projected on, so their neighbours' counts and shares take in part of that weight.", "The empty d shell of Ca is projected on for the shares, and not for the counts.", "The d shell of Ca is wide enough to take in part of the neighbours' states, so its weight at the Fermi level can be too high.", "These states are calculated without spin–orbit coupling, which would split Pt 5d."], "values": {"filled_shells": {"Pt 5d": {"electrons_per_atom": 9.0, "centre_eV": -3.83, "lower_mark_eV": -5.7, "upper_mark_eV": -2.2}, "Ge 4s": {"electrons_per_atom": 1.6, "centre_eV": -9.02, "lower_mark_eV": -11.2, "upper_mark_eV": -2.9}, "Ge 4p": {"electrons_per_atom": 3.1, "centre_eV": -3.7, "lower_mark_eV": -6.6, "upper_mark_eV": -0.8}}, "states_at_the_fermi_level_per_eV_per_atom": 0.4, "mean_states_per_eV_per_atom_in_ranges_from_the_fermi_level": {"−1.5 to 0 eV": 0.32, "−0.3 to 0 eV": 0.29, "0 to 0.3 eV": 0.3, "0 to 1.5 eV": 0.37}, "shares_at_the_fermi_level_percent": {"Ge 4p": 37, "Pt 5d": 29, "Ca 3d": 17, "Ge 4s": 5, "the rest": 12}, "states_at_the_fermi_level_per_eV_per_atom_of_its_element": {"Ca 3d": 0.29, "Pt 5d": 0.28, "Ge 4s": 0.057, "Ge 4p": 0.42}}, "structure": {"cell": {"a": 8.48}, "sites": [["Ca", "8c", 0.25, 0.25, 0.25], ["Pt", "2a", 0, 0, 0], ["Pt", "12d", 0.25, 0, 0.5], ["Ge", "12e", 0.3232, 0, 0]], "relaxed_in": "r²SCAN", "starting_structure": "a guess, made by putting other elements into another crystal's structure, and relaxing or resizing it with learned potentials"}, "ground_state": {"method": "r²SCAN", "program": "our DFT code", "energy_above_hull_meV_per_atom": 0, "magnetic_order": "none"}, "notes_on_the_results": {"notes": ["Within 1.5 eV of the Fermi level the density of states, per eV and atom and averaged over about 0.1 eV, is highest (0.80) at +1.45 eV. Within 1.5 eV of the Fermi level it is lowest (0.18) at +0.40 eV."]}, "run_times": {"this_property": ["Our DFT code, r²SCAN single point with density of states, 2 runs (17 atoms, 6×6×6 k-mesh, 11×11×11 k-mesh for the density of states): 14 to 16 s each on 16 vCPUs (AMD EPYC).", "Of these, the runs added for the analysis of the shells (methods run: r²SCAN) used 3.7 vCPU-minutes.", "Of these, the runs added for the analysis of the Fermi level (methods run: r²SCAN) used 4.3 vCPU-minutes.", "A calculation may also rest on runs that weren't added for it."]}}